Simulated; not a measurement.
{"material": "amorphous Mg₅₀Si₅₀ oxynitride with 7% N", "family": "silicate, aluminate and oxynitride glasses", "design": {"Al": 0, "Mg": 50, "Sr": 0, "La": 0, "Y": 0, "Sc": 0, "Ta": 0, "Ti": 0, "nitrogen": 7}, "nominal_atomic_percent": {"Mg": 20.41, "Si": 20.41, "O": 55.03, "N": 4.14}, "method": "One small cell of this glass, which a learned potential quenched from the melt. r²SCAN in the DFT code relaxed the atoms without spin, in a cell whose volume the potential had set, and HSE06 was run on the result. A gap lies between a cell's highest filled and lowest empty levels at Γ, so tail and defect states count. The formation energy is from the elements' crystals and O₂ and N₂ molecules, with no correction. The quench is many orders of magnitude faster than any real melt's, and the glass has no hydrogen or pores, so a deposited film may be denser or lighter. This composition may crystallise, unmix or lose nitrogen when it is really melted.", "check_against_measurements": "None of these values has been checked against measurements.", "atoms_in_the_cell": {"Mg": 17, "N": 4, "O": 45, "Si": 17}, "shows_crystalline_order": false, "formation_energy_ev_per_atom": -2.758, "r2scan_gap_ev": 3.416, "hse06_gap_ev": 4.371, "relaxation": {"converged": true, "steps": 7, "energy_change_ev": -0.083, "largest_force_left_ev_per_angstrom": 0.029}, "structure_from_the_learned_potential": {"cubic_cell_side_angstrom": 10.101, "positions_angstrom": {"Mg": [[7.373, 4.914, 2.246], [3.073, 6.097, 7.267], [1.472, 3.538, 9.42], [5.463, 7.664, 2.463], [10.022, 9.449, 0.192], [7.827, 6.757, 6.115], [0.475, 4.767, 7.06], [7.714, 9.655, 6.363], [3.476, 9.366, 7.274], [1.235, 0.901, 2.069], [2.454, 5.355, 4.269], [5.626, 4.184, 5.486], [6.39, 2.081, 7.369], [5.748, 0.36, 2.01], [3.015, 8.694, 3.853], [0.886, 1.129, 6.574], [7.959, 1.703, 0.953]], "N": [[4.112, 9.429, 9.377], [2.602, 2.05, 6.101], [9.953, 5.023, 9.25], [6.83, 1.914, 2.769]], "O": [[6.457, 0.532, 0.216], [6.239, 0.161, 7.737], [0.09, 6.946, 1.22], [3.615, 7.343, 1.154], [8.009, 3.074, 8.427], [8.31, 0.384, 4.396], [4.14, 9.429, 2.134], [1.171, 6.7, 6.947], [4.54, 2.74, 1.587], [4.485, 7.298, 4.119], [1.871, 2.432, 0.97], [4.143, 7.596, 6.74], [6.953, 9.004, 2.59], [1.576, 7.026, 3.498], [2.062, 6.576, 9.426], [6.07, 5.964, 5.939], [1.793, 9.457, 0.878], [8.044, 3.787, 0.788], [2.065, 0.617, 3.772], [4.731, 6.091, 9.268], [8.947, 0.983, 6.976], [0.916, 4.437, 5.093], [2.448, 4.254, 7.853], [9.314, 5.525, 3.26], [6.386, 6.354, 1.256], [10.069, 7.904, 8.981], [6.894, 2.43, 5.505], [0.478, 2.618, 7.965], [6.58, 8.313, 5.549], [4.872, 3.184, 7.198], [9.068, 8.185, 6.615], [4.453, 2.014, 4.067], [6.522, 8.118, 9.322], [3.78, 9.845, 5.343], [1.368, 9.386, 7.21], [9.275, 1.066, 9.663], [3.602, 4.747, 5.721], [5.873, 4.299, 3.44], [8.964, 3.042, 4.013], [9.312, 0.174, 1.963], [2.703, 4.014, 3.006], [7.311, 5.597, 8.995], [9.28, 8.12, 3.454], [8.753, 5.055, 5.908], [3.039, 4.616, 0.51]], "Si": [[3.228, 1.182, 4.808], [3.358, 9.029, 0.724], [9.508, 4.48, 4.598], [6.25, 6.578, 9.748], [7.731, 1.961, 4.225], [8.415, 9.448, 3.078], [3.409, 6.128, 0.109], [9.184, 1.87, 8.283], [0.103, 6.919, 2.877], [5.806, 9.641, 9.195], [8.358, 4.412, 9.431], [3.013, 3.389, 1.624], [5.27, 7.348, 5.581], [3.339, 3.43, 6.722], [0.439, 6.517, 9.767], [0.402, 8.075, 7.32], [5.399, 2.813, 2.996]]}}, "structure_relaxed_by_dft": {"cubic_cell_side_angstrom": 10.101, "positions_angstrom": {"Mg": [[7.359, 4.908, 2.256], [3.079, 6.098, 7.261], [1.483, 3.515, 9.4], [5.441, 7.661, 2.463], [10.036, 9.472, 0.16], [7.811, 6.74, 6.138], [0.478, 4.756, 7.049], [7.699, 9.649, 6.373], [3.487, 9.374, 7.268], [1.254, 0.91, 2.078], [2.445, 5.335, 4.266], [5.593, 4.175, 5.486], [6.367, 2.09, 7.367], [5.761, 0.346, 2.001], [3.035, 8.724, 3.862], [0.899, 1.116, 6.587], [7.938, 1.706, 0.948]], "N": [[4.117, 9.431, 9.364], [2.602, 2.042, 6.13], [9.945, 5.014, 9.234], [6.813, 1.899, 2.774]], "O": [[6.463, 0.528, 0.213], [6.234, 0.168, 7.736], [0.117, 6.899, 1.234], [3.609, 7.332, 1.168], [8.012, 3.081, 8.423], [8.328, 0.389, 4.384], [4.154, 9.42, 2.123], [1.172, 6.685, 6.93], [4.516, 2.68, 1.62], [4.487, 7.312, 4.126], [1.881, 2.432, 0.949], [4.145, 7.6, 6.741], [6.967, 8.994, 2.582], [1.571, 7.015, 3.532], [2.069, 6.559, 9.421], [6.056, 5.956, 5.917], [1.797, 9.459, 0.88], [8.035, 3.797, 0.788], [2.118, 0.632, 3.752], [4.722, 6.126, 9.252], [8.949, 0.969, 6.982], [0.904, 4.419, 5.088], [2.434, 4.26, 7.85], [9.278, 5.547, 3.293], [6.384, 6.356, 1.253], [10.078, 7.897, 8.99], [6.897, 2.416, 5.517], [0.468, 2.621, 7.951], [6.576, 8.313, 5.567], [4.865, 3.206, 7.199], [9.064, 8.177, 6.622], [4.459, 2.092, 4.141], [6.535, 8.122, 9.324], [3.812, 9.863, 5.346], [1.373, 9.366, 7.206], [9.264, 1.085, 9.658], [3.588, 4.751, 5.721], [5.872, 4.299, 3.439], [8.935, 3.064, 3.998], [9.318, 0.19, 1.947], [2.685, 4.016, 2.986], [7.301, 5.603, 8.985], [9.305, 8.143, 3.433], [8.746, 5.037, 5.926], [3.086, 4.601, 0.496]], "Si": [[3.246, 1.196, 4.828], [3.364, 9.03, 0.715], [9.498, 4.482, 4.611], [6.246, 6.588, 9.746], [7.72, 1.958, 4.224], [8.426, 9.459, 3.062], [3.415, 6.125, 0.113], [9.18, 1.883, 8.27], [0.107, 6.911, 2.893], [5.812, 9.645, 9.188], [8.345, 4.421, 9.426], [3.021, 3.385, 1.617], [5.269, 7.349, 5.584], [3.326, 3.438, 6.723], [0.444, 6.502, 9.767], [0.41, 8.057, 7.304], [5.389, 2.816, 3.012]]}}, "run_times": ["a learned potential's quench at 7 K/ps in LAMMPS, 4 melts to a run, 4 runs (397 to 401 atoms): 4,661 to 5,885 s each on 4 vCPUs (AMD EPYC).", "a learned potential's quench of 6 small cells in LAMMPS (83 atoms): 233 s on 4 vCPUs (AMD EPYC).", "r²SCAN relaxation, 6 runs (79 to 83 atoms): 23 to 38 s each on 16 vCPUs (AMD EPYC).", "r²SCAN single point, 6 runs (79 to 83 atoms): 5 to 12 s each on 16 vCPUs (AMD EPYC, Intel Xeon).", "HSE06 single point, 6 runs (79 to 83 atoms): 13 to 26 s each on 16 vCPUs (AMD EPYC, Intel Xeon)."]}